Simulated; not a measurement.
{"film": "amorphous Ga₂O₃", "defect": "two H in an oxygen vacancy", "series": "Pairs of H in oxygen vacancies in amorphous Ga₂O₃, from site to site", "method": "Plane-wave PAW DFT in our DFT code, at the one k-point (¼, ¼, ¼) and at the film's own fixed lattice. r²SCAN found the structures, with the middle of a smooth cutoff at 330 eV in the searches and then at 540 eV. HSE06, DD-PBE0 and HISS are single points at those structures, at 510 eV. DD-PBE0 has 1/ε∞ = 0.307 of exact exchange, by the film's calculated ε∞, and HISS is a double range-separated hybrid. An even number of electrons was relaxed without spin, and then tested for a lower magnetic state in r²SCAN, but in the hybrids only at saddles with a narrow gap. \"HSE06, relaxed\" is no single point, but has each structure converged again in HSE06. At each charge DFT relaxed starting structures about the site, and for a full shell that stayed there a learned potential proposed more. The lowest form at the site was taken, which needn't be the lowest in the cell. Where hops were searched, it then settled, step by step, into any lower minimum that it reaches with its electrons kept, either over less than 0.2 eV or, if that minimum is no hop away, by a way no higher than its lowest hop. Values are for the settled form unless they say otherwise. At charge 0 only forms with both H on metals were searched, and others may lie lower. At +2, which was searched less widely, the pair is H₂, or one H on metal with a hydroxyl near it. A hop moves an O or H by over 1.5 Å to another site, or changes what an H is bonded to. It keeps any trapped electrons at every minimum and saddle on its way, and in r²SCAN has a barrier back of at least 0.15 eV. Its barrier is r²SCAN's highest saddle over the start, with no zero-point energy or correction for images. Where it has several, those within 0.1 eV of that one were tested too, and some lower ones, as where its prefactor is large. Its rate adds the waiting time over any of them that lengthens the wait by a quarter or more in some method. An untested one may still be the slowest. A rate is along that one way, and counts no time in any minimum but the start. A hop's end may fall further. A single hop may be undone, so these aren't the activation energies of diffusion. Climbing-image nudged elastic bands (NEBs) ran towards the likeliest neighbouring minima. A saddle was sought at each hump, and any that converged was relaxed down both sides, until saddles, or NEBs with no hump, joined the two ends, or a few rounds had run. The lowest hops found are given, with each sort of end in turn. Rates are from harmonic transition-state theory with quantum modes and no thermal expansion, times Skodje and Truhlar's tunnelling factor for a parabolic barrier. A prefactor is one saddle's rate divided by exp(−barrier/kT), so it includes the zero-point energy, which the barrier leaves out. Every method's rate has r²SCAN's prefactor, in which any other mode within 15 cm⁻¹ of zero counts as 15. The modes are the whole cell's, at the lower cutoff. Structures and charges are r²SCAN's. In, Ga and Zn count as bonded to O within 2.65, 2.35 and 2.5 Å, and to H within 2.45, 2.2 and 2.25. A bond to O is broken or made if it passes that by 0.15 Å on both sides. Coordinates are in Å from the O, the vacant site, the H or the middle of two H.", "film's_making": "The film is modelled by 8 cubic, periodic and stoichiometric cells of 180 atoms, with no surface and no hydrogen of their own. A learned potential cooled each from a melt, at 10 K/ps from 1,900 to 700 K, at no pressure. r²SCAN relaxed the cells to zero pressure, though a cube keeps a shear stress of about 1 GPa, and aged them: it put a vacancy (neutral, and +2) or a proton at each O, or a hydride beside each metal atom, relaxed, undid that and relaxed again, and kept any form that was over 0.04 eV lower with no O–O or metal–metal bond. A wider search can still find lower ones. A sputtered or ALD film isn't made so, and its structure may differ.", "known_errors": "At 34 sites r²SCAN's search was repeated with twice the effort and another seed. Of their 50 lowest barriers, 37 stayed within 0.05 eV. The rest moved by a median of 24%, and three several-fold, mostly as the defect began in another form. At the full cutoff and with opposite finite differences, 12 hops' r²SCAN prefactors moved by 0.08 of a decade (root mean square; 20%), but the harmonic approximation itself wasn't tested. Converged again in cells eight times as large, in r²SCAN at the lower cutoff, 61 barriers moved by 0.10 eV (root mean square; 12% of their mean), and most where the defect rearranges the film widely. Nine more had saddles whose filled level lay over r²SCAN's conduction edge or within 0.3 eV of it, and at least four of those ionised. Even with their electrons kept at the defect, the nine fell by 25% on average (17% in HSE06 at those structures), and two by over 75%. At the same structures, 31 r²SCAN barriers differed in VASP by 0.05 eV (root mean square; 6%). Against the RPA at the same structures, 36 barriers of defects with H were on average 12% lower in r²SCAN, and 7 to 8% in HSE06 and DD-PBE0, while HISS's scattered by 12%. For 24 of bare vacancies, the root mean square difference was 5% in HSE06 and DD-PBE0, 10% in r²SCAN and 14% in HISS.", "lab_check": "We found no measured barrier or rate that is known to be this defect's, so these values are unchecked. Models of films' anneals and transistors' drift that were built on like calculations have missed their tests against measurements.", "cell": {"atoms": "Ga72 O108", "side_Å": 12.88, "film's_density_g/cm³": 5.26}, "site": "cell 2, site 148 (Ga3), an O that was chosen at random, apart from its cell's others", "charges": [{"charge": "0", "start": {"vacant_O_site_in_the_perfect_film": {"its_metals_(and_how_many_O_each_has)": "Ga at 1.86 Å (5 O), Ga at 1.86 Å (5 O), Ga at 1.91 Å (5 O)", "Bader_charge_e": -1.34, "electron's_potential_energy_over_the_mean_at_O_eV": -0.17}, "hydrogen_is": "two H on metals", "hydrogen": [{"nearest_O_Å": 2.381, "its_metals": "Ga at 1.60 Å (4 O), Ga at 1.81 Å (3 O)", "other_H_Å": 2.224, "Bader_charge_e": -0.47}, {"nearest_O_Å": 2.397, "its_metals": "Ga at 1.69 Å (3 O), Ga at 1.87 Å (4 O)", "other_H_Å": 2.224, "Bader_charge_e": -0.49}]}, "search": "31 relaxations at neighbouring places, 29 NEBs and 32 saddles", "ionising": "It can give electrons to the conduction band, as it becomes one H on metal and a hydroxyl. In r²SCAN the lowest such way found has its top 1.87 eV over the start. That is only an upper bound, and has no rate, since the band lies well over its true edge at this k-point.", "hops": [{"hop": "H moves among the metals", "saddles_on_the_way": 2, "at_the_highest": "a rearrangement on the way", "H_moves_Å": [1.59, 1.26], "film's_change": {"furthest_move": "O by 1.60 Å", "move_over_0.5_Å": "4 O and 1 Ga", "bonds_broken": "4 Ga–O", "bonds_made": "2 Ga–O"}, "saddle": {"its_unstable_mode_moves_most": "H", "hydrogen": [{"nearest_O_Å": 2.211, "its_metals": "Ga at 1.60 Å (4 O), Ga at 1.96 Å (4 O)", "other_H_Å": 2.045, "Bader_charge_e": -0.52}, {"nearest_O_Å": 2.442, "its_metals": "Ga at 1.68 Å (4 O), Ga at 1.90 Å (4 O)", "other_H_Å": 2.045, "Bader_charge_e": -0.5}], "atoms_within_3.5_Å_of_the_moving_H_xyz": "H 0.00 0.00 0.00; Ga 0.65 0.25 -1.45; Ga -1.50 -0.77 1.00; H -1.96 0.37 -0.44; O 0.08 -1.40 1.71; Ga 1.88 -0.37 1.17; O 2.32 -0.05 -0.67; Ga -1.43 1.96 -0.34; O 0.36 2.11 -1.23; O 0.44 -1.76 -1.79; O 1.18 1.23 2.02; O -1.74 0.84 2.14; O -0.51 0.32 -3.06; O -1.98 -2.63 0.01; Ga -0.35 2.09 2.56; O -0.85 3.07 1.01; Ga -0.94 -1.54 -2.99", "imaginary_wavenumber_cm⁻¹": 69}, "end": {"hydrogen_is": "two H on metals", "hydrogen": [{"nearest_O_Å": 2.52, "its_metals": "Ga at 1.75 Å (4 O), Ga at 1.80 Å (4 O)", "other_H_Å": 2.212, "Bader_charge_e": -0.49}, {"nearest_O_Å": 2.649, "its_metals": "Ga at 1.62 Å (4 O), Ga at 2.03 Å (4 O)", "other_H_Å": 2.212, "Bader_charge_e": -0.49}]}, "end_over_the_start_eV": {"r²SCAN": 0.41, "HSE06": 0.38, "DD-PBE0": 0.36, "HISS": 0.31, "HSE06, relaxed": 0.37}, "barrier_eV": {"r²SCAN": 1.07, "HSE06": 0.97, "DD-PBE0": 0.94, "HISS": 0.88, "HSE06, relaxed": 0.97}, "barrier's_range_across_methods": {"eV": 0.19, "percent_of_their_mean": 19}, "zero-point_change_eV": 0.03, "rates": {"100 °C": {"prefactor_THz": 0.74, "log10_of_the_rate_per_second": {"r²SCAN": -2.5, "HSE06": -1.2, "DD-PBE0": -0.8, "HISS": 0.0, "HSE06, relaxed": -1.3}, "range_in_decades": 2.5, "H's_rate_over_D's": 1.0}, "250 °C": {"prefactor_THz": 0.9, "log10_of_the_rate_per_second": {"r²SCAN": 1.7, "HSE06": 2.6, "DD-PBE0": 2.9, "HISS": 3.5, "HSE06, relaxed": 2.6}, "range_in_decades": 1.8, "H's_rate_over_D's": 1.0}, "400 °C": {"prefactor_THz": 0.99, "log10_of_the_rate_per_second": {"r²SCAN": 4.0, "HSE06": 4.8, "DD-PBE0": 5.0, "HISS": 5.4, "HSE06, relaxed": 4.7}, "range_in_decades": 1.4, "H's_rate_over_D's": 1.0}}}, {"hop": "from two H on metals to H₂", "saddles_on_the_way": 2, "H_moves_Å": [2.48, 1.44], "film's_change": {"furthest_move": "O by 0.95 Å", "move_over_0.5_Å": "2 O and 2 Ga", "bonds_broken": "4 Ga–O", "bonds_made": "1 Ga–O"}, "saddle": {"its_unstable_mode_moves_most": "H", "hydrogen": [{"nearest_O_Å": 2.655, "its_metals": "Ga at 1.92 Å (3 O), Ga at 1.95 Å (4 O)", "other_H_Å": 1.015, "Bader_charge_e": -0.15}, {"nearest_O_Å": 2.362, "its_metals": "Ga at 1.70 Å (4 O)", "other_H_Å": 1.015, "Bader_charge_e": -0.32}], "atoms_within_3.5_Å_of_the_moving_H_xyz": "H 0.00 0.00 0.00; H -0.36 -0.40 -0.86; Ga 0.10 -0.47 1.86; Ga 0.35 1.85 0.51; Ga 0.43 -1.43 -1.96; O 1.97 -1.56 -0.87; O -0.44 2.38 -1.22; O -1.68 1.99 1.03; Ga 2.60 0.30 -1.08; O -0.52 -2.73 0.75; O -1.72 -0.85 2.18; O 1.35 0.40 -2.55; O 2.07 2.01 -0.48; O 1.69 -1.24 2.31; Ga -2.30 2.11 -0.66; O -0.27 0.98 3.10; O -1.28 -2.19 -2.09; Ga -1.89 -2.80 -0.45; Ga -2.47 0.89 2.27", "imaginary_wavenumber_cm⁻¹": 569}, "end": {"hydrogen_is": "H₂", "hydrogen": [{"nearest_O_Å": 2.627, "other_H_Å": 0.745, "Bader_charge_e": -0.06}, {"nearest_O_Å": 2.239, "other_H_Å": 0.745, "Bader_charge_e": 0.01}], "trapped_electrons": {"of_the_highest_filled_level": "Ga with 3 O has 16% (and gains 0.57 e), Ga with 4 O has 15% (and gains 0.56 e), Ga with 4 O has 8% (and gains 0.21 e)", "closest_of_those_metals": "Ga–Ga at 2.64 Å, against 3.18 in the perfect film"}}, "end_over_the_start_eV": {"r²SCAN": 0.44, "HSE06": 0.32, "DD-PBE0": 0.29, "HISS": 0.22, "HSE06, relaxed": 0.32}, "barrier_eV": {"r²SCAN": 1.22, "HSE06": 1.24, "DD-PBE0": 1.29, "HISS": 1.36, "HSE06, relaxed": 1.24}, "barrier's_range_across_methods": {"eV": 0.14, "percent_of_their_mean": 11}, "zero-point_change_eV": -0.04, "rates": {"100 °C": {"prefactor_THz": 25.0, "log10_of_the_rate_per_second": {"r²SCAN": -3.0, "HSE06": -3.4, "DD-PBE0": -4.0, "HISS": -5.0, "HSE06, relaxed": -3.4}, "range_in_decades": 2.0, "H's_rate_over_D's": 2.0}, "250 °C": {"prefactor_THz": 17.0, "log10_of_the_rate_per_second": {"r²SCAN": 1.5, "HSE06": 1.3, "DD-PBE0": 0.8, "HISS": 0.1, "HSE06, relaxed": 1.2}, "range_in_decades": 1.4, "H's_rate_over_D's": 1.6}, "400 °C": {"prefactor_THz": 14.0, "log10_of_the_rate_per_second": {"r²SCAN": 4.0, "HSE06": 3.9, "DD-PBE0": 3.5, "HISS": 3.0, "HSE06, relaxed": 3.8}, "range_in_decades": 1.1, "H's_rate_over_D's": 1.5}}}, {"hop": "from two H on metals to one H on metal and a hydroxyl", "saddles_on_the_way": 4, "H_moves_Å": [2.72, 0.44], "film's_change": {"furthest_move": "O by 0.60 Å", "move_over_0.5_Å": "1 O", "bonds_broken": "1 Ga–O"}, "saddle": {"its_unstable_mode_moves_most": "H", "hydrogen": [{"nearest_O_Å": 1.341, "next_O_Å": 2.51, "between_those_O_Å": 2.84, "nearest_O's_metals": "Ga at 1.82 Å (4 O), Ga at 1.84 Å (5 O)", "its_metals": "Ga at 1.68 Å (3 O)", "other_H_Å": 2.785, "Bader_charge_e": 0.13}, {"nearest_O_Å": 2.517, "its_metals": "Ga at 1.59 Å (3 O), Ga at 2.18 Å (4 O)", "other_H_Å": 2.785, "Bader_charge_e": -0.45}], "atoms_within_3.5_Å_of_the_moving_H_xyz": "H 0.00 0.00 0.00; O 0.90 0.36 -0.93; Ga -1.24 0.13 1.12; Ga 1.26 -1.41 -1.31; O -1.83 0.85 -1.49; O -0.51 1.68 1.90; H -1.69 -2.19 -0.32; Ga 1.18 2.05 -1.53; O 2.42 -1.62 0.17; O -0.23 -1.38 -2.61; O 1.24 -0.29 2.89; O -3.14 0.40 0.91; Ga -1.42 -2.75 1.15; Ga -0.93 0.56 -3.13; Ga 1.95 -1.85 1.95; O 0.55 -3.28 -0.95; O -1.77 -0.30 2.99", "imaginary_wavenumber_cm⁻¹": 984}, "end": {"hydrogen_is": "one H on metal and a hydroxyl", "hydrogen": [{"nearest_O_Å": 0.971, "next_O_Å": 2.26, "between_those_O_Å": 2.65, "nearest_O's_metals": "Ga at 1.94 Å (4 O), Ga at 2.02 Å (5 O)", "other_H_Å": 4.308, "Bader_charge_e": 0.6}, {"nearest_O_Å": 2.389, "its_metals": "Ga at 1.60 Å (4 O), Ga at 2.19 Å (3 O)", "other_H_Å": 4.308, "Bader_charge_e": -0.46}], "trapped_electrons": {"of_the_highest_filled_level": "Ga with 3 O has 21% (and gains 0.74 e), Ga with 3 O has 14% (and gains 0.54 e)", "closest_of_those_metals": "Ga–Ga at 2.51 Å, against 3.18 in the perfect film"}}, "end_over_the_start_eV": {"r²SCAN": 0.28, "HSE06": 0.23, "DD-PBE0": 0.27, "HISS": 0.33}, "barrier_eV": {"r²SCAN": 1.6, "HSE06": 1.57, "DD-PBE0": 1.59, "HISS": 1.61, "HSE06, relaxed": 1.57}, "barrier's_range_across_methods": {"eV": 0.05, "percent_of_their_mean": 3}, "zero-point_change_eV": -0.04, "rates": {"100 °C": {"prefactor_THz": 76.0, "log10_of_the_rate_per_second": {"r²SCAN": -7.7, "HSE06": -7.4, "DD-PBE0": -7.6, "HISS": -7.9, "HSE06, relaxed": -7.3}, "range_in_decades": 0.6, "H's_rate_over_D's": 2.9}, "250 °C": {"prefactor_THz": 42.0, "log10_of_the_rate_per_second": {"r²SCAN": -1.8, "HSE06": -1.5, "DD-PBE0": -1.7, "HISS": -1.9, "HSE06, relaxed": -1.5}, "range_in_decades": 0.4, "H's_rate_over_D's": 2.0}, "400 °C": {"prefactor_THz": 33.0, "log10_of_the_rate_per_second": {"r²SCAN": 1.5, "HSE06": 1.7, "DD-PBE0": 1.6, "HISS": 1.4, "HSE06, relaxed": 1.8}, "range_in_decades": 0.3, "H's_rate_over_D's": 1.7}}, "notes": ["At the end, relaxing in HSE06 led to another structure, with a move of 0.7 Å, so that has no value."]}, {"hop": "from two H on metals to one H on metal and a hydroxyl", "saddles_on_the_way": 1, "H_moves_Å": [2.57, 1.06], "film's_change": {"furthest_move": "Ga by 0.81 Å", "move_over_0.5_Å": "1 Ga and 3 O", "bonds_broken": "3 Ga–O", "bonds_made": "1 Ga–O"}, "saddle": {"its_unstable_mode_moves_most": "H", "hydrogen": [{"nearest_O_Å": 1.355, "next_O_Å": 2.4, "between_those_O_Å": 2.64, "nearest_O's_metals": "Ga at 1.83 Å (5 O), Ga at 1.83 Å (4 O)", "its_metals": "Ga at 1.77 Å (4 O), Ga at 2.17 Å (3 O)", "other_H_Å": 2.388, "Bader_charge_e": 0.04}, {"nearest_O_Å": 2.389, "its_metals": "Ga at 1.70 Å (3 O), Ga at 1.81 Å (4 O)", "other_H_Å": 2.388, "Bader_charge_e": -0.48}], "atoms_within_3.5_Å_of_the_moving_H_xyz": "H 0.00 0.00 0.00; O 1.24 -0.48 -0.27; Ga -1.08 1.39 -0.14; Ga -1.57 -1.38 0.59; Ga 1.60 -0.79 1.50; H -1.81 -1.13 -1.07; Ga 1.37 0.23 -1.95; O 0.65 1.82 -1.41; O -0.15 -1.83 1.71; O 0.90 0.77 2.39; O -0.67 2.72 1.13; O -0.17 -0.19 -3.06; O 0.17 -2.86 -1.47; Ga -1.03 -1.96 -2.49; O -1.96 1.95 -1.94; Ga -0.52 1.85 2.88; O -3.10 1.53 0.31", "imaginary_wavenumber_cm⁻¹": 1126}, "end": {"hydrogen_is": "one H on metal and a hydroxyl", "hydrogen": [{"nearest_O_Å": 1.031, "next_O_Å": 1.51, "between_those_O_Å": 2.51, "nearest_O's_metals": "Ga at 1.91 Å (5 O), Ga at 1.92 Å (5 O)", "other_H_Å": 3.111, "Bader_charge_e": 0.62}, {"nearest_O_Å": 2.487, "its_metals": "Ga at 1.55 Å (3 O)", "other_H_Å": 3.111, "Bader_charge_e": -0.42}], "trapped_electrons": {"of_the_highest_filled_level": "Ga with 3 O has 18% (and gains 0.66 e), Ga with 4 O has 18% (and gains 0.60 e)", "closest_of_those_metals": "Ga–Ga at 2.58 Å, against 3.18 in the perfect film"}}, "end_over_the_start_eV": {"r²SCAN": 0.36, "HSE06": 0.31, "DD-PBE0": 0.37, "HISS": 0.42, "HSE06, relaxed": 0.31}, "barrier_eV": {"r²SCAN": 1.66, "HSE06": 1.67, "DD-PBE0": 1.73, "HISS": 1.81, "HSE06, relaxed": 1.66}, "barrier's_range_across_methods": {"eV": 0.15, "percent_of_their_mean": 9}, "zero-point_change_eV": -0.09, "rates": {"100 °C": {"prefactor_THz": 1400.0, "log10_of_the_rate_per_second": {"r²SCAN": -7.2, "HSE06": -7.4, "DD-PBE0": -8.2, "HISS": -9.3, "HSE06, relaxed": -7.3}, "range_in_decades": 2.1, "H's_rate_over_D's": 3.3}, "250 °C": {"prefactor_THz": 550.0, "log10_of_the_rate_per_second": {"r²SCAN": -1.2, "HSE06": -1.3, "DD-PBE0": -1.9, "HISS": -2.7, "HSE06, relaxed": -1.2}, "range_in_decades": 1.5, "H's_rate_over_D's": 2.1}, "400 °C": {"prefactor_THz": 380.0, "log10_of_the_rate_per_second": {"r²SCAN": 2.2, "HSE06": 2.1, "DD-PBE0": 1.6, "HISS": 1.0, "HSE06, relaxed": 2.2}, "range_in_decades": 1.2, "H's_rate_over_D's": 1.8}}}]}], "note_on_the_runs": "A run of rough relaxations has up to four, with the time of all and the steps of the longest.", "run_times": ["rough r²SCAN relaxations of a search, in our DFT code, 8 runs (181 atoms): 349 to 664 s each on 8 vCPUs (AMD EPYC).", "rough r²SCAN bands, with their saddles and descents, in our DFT code, 30 runs (181 atoms): 116 to 3,011 s each on 8 vCPUs (AMD EPYC, Intel Xeon).", "r²SCAN saddle search and single point, in our DFT code, 5 runs (181 atoms): 257 to 418 s each on 8 vCPUs (AMD EPYC).", "single points in HSE06, DD-PBE0, HISS, with the search for lower states, in our DFT code, 6 runs (181 atoms): 37 to 55 s each on one H200.", "HSE06 saddle search and single point, in our DFT code, 3 runs (181 atoms): 29 to 35 s each on one H200.", "r²SCAN relaxation and single point, in our DFT code, 4 runs (181 atoms): 192 to 285 s each on 8 vCPUs (AMD EPYC).", "HSE06 relaxation and single point, in our DFT code, 3 runs (181 atoms): 26 to 32 s each on one H200.", "the whole cell's rough r²SCAN force constants, by finite differences, in our DFT code, 4 runs (181 atoms): 169 to 238 s each on one H200.", "single points in HSE06, DD-PBE0, HISS, with the search for lower states, in our DFT code, 2 runs (181 atoms): 39 to 63 s each on one H100.", "HSE06 saddle search and single point, in our DFT code (181 atoms): 35 s on one H100.", "HSE06 relaxation and single point, in our DFT code (181 atoms): 36 s on one H100.", "the whole cell's rough r²SCAN force constants, by finite differences, in our DFT code (181 atoms): 191 s on one H100."]}